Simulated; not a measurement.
{"series": "The size of Rh on a site of Ge in crystals with a gap, at the charge -1", "what_changes": "the host", "about": "These values are gathered from the members' own records, and the series may have further members that aren't given here. A pair of members is compared in the methods that have both. The methods disagree on it if two put it in opposite orders, each by more than any stated margin, and it's otherwise too close to tell if one is within that margin. Signs are counted likewise. A percentage is null where the mean size is within the margin. Agreement between methods doesn't show that they're right.", "quantities": [{"quantity": "the relaxation volume with the Fermi level tied to the valence band's edge, in Å³", "methods_and_checks": ["Plane-wave PAW DFT, from supercells' stresses, with each method on its own lattice. Against measurements, and as a share of their mean size, HSE06 missed the volumes of 12 dopants in Si, Ge, GaAs and diamond by 20% on average, the pressure shifts of 16 levels in Si, Ge, GaAs and InP by 19%, and the traceless dipoles of 6 defects in Si and diamond by 26%, with every clear sign right. Most of those levels' shifts are largely the band's own. No other host was checked, and so no oxide or nitride."], "members": [{"member": "germanium", "note": "This volume may depend on the supercell."}, {"member": "rutile GeO2", "HSE06": 5.2, "DD-r²SCAN": 5.5, "r²SCAN": 5.6}]}]}